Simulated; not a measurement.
{"formula": "Zr3Mn2Al", "space_group": "P4/mmm", "property": "altermagnetism and spin splitting", "method": {"name": "r²SCAN", "program": "dft", "known_error": "Its classing of a given order agreed with a second analysis for all 137 antiferromagnets in our tests, so it is as sure as the calculated order and structure."}, "notes": ["These values belong to the calculated collinear order, which may well not be the real one, and another order would have others.", "The remaining notes are on the crystal's structure and ground state.", "r²SCAN can give a metal moments that are too large, or that the real one lacks, and can choose the wrong order.", "r²SCAN's large moments on Mn made several metals' volumes over 5% too large in our tests."], "caution": "The crystal's structure or ground state is in some doubt; see the notes after the results.", "structure": {"cell": {"a": 3.068, "c": 12.122}, "sites": [["Zr", "1a", 0, 0, 0], ["Zr", "2g", 0, 0, 0.3314], ["Mn", "2h", 0.5, 0.5, 0.1654], ["Al", "1d", 0.5, 0.5, 0.5]], "relaxed_in": "r²SCAN", "starting_structure": "a guess, made by putting other elements into a known structure and scaling its cell"}, "values": {"is_altermagnet": false, "largest_spin_moment_within_a_sphere_μB": 3.68}, "ground_state": {"method": "r²SCAN", "program": "dft", "energy_above_hull_meV_per_atom": 112, "magnetic_order": "antiferromagnetic"}, "notes_on_the_results": {"notes": ["In the calculated order, spins are parallel out to 3.07 Å, and opposed in all of the Mn–Mn pairs at 4.01 Å and in none at 4.34 Å. The real crystal's pattern can be another.", "It isn't an altermagnet, since an inversion takes one spin's atoms to the other's, which makes the two spins' bands the same at every k-point. None of the orders that were searched is one.", "The remaining notes are on the crystal's structure and ground state.", "The crystal's relaxation moved far from the starting structure."]}}